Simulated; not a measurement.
{"material": "P-4m2 HgCdTe₂(100) [zincblende (110)] on Pmn2₁ AgCd₂GaS₄(100)", "family": "junctions of semiconductors and insulators", "design": {"substrate": "AgCd2GaS4", "film": "HgCdTe2", "fit": 1}, "method": "One abrupt interface between two stoichiometric slabs in vacuum, at 0 K, with the film strained to the substrate. Indices are on the axes of each space group's standard setting. Each crystal was relaxed beforehand in r²SCAN+rVV10 in VASP. The learned potential PET-MAD ranked its faces and endings, and with D3 chose the arrangement, and but for magnetic metals and some other magnets set the film's thinning and inner displacements and each slab's far face, which DFT holds as they are. r²SCAN+rVV10 in our DFT code (PAW, 480 eV, dipole correction) relaxed up to 6 Å on each side of the interface, and the same atoms of each slab alone, for up to three pairs of endings. The values are those of the pair with the highest work of separation less the cost of its two cuts, which is the potential's less what the bare slabs gain in DFT. Band edges are those of the unstrained bulk crystals in HSE06, plus any spin–orbit shift from r²SCAN in VASP, lined up by the atoms' potentials in each slab's middle, and followed to the interface along any field there.", "check_against_measurements": {"summary": "The valence offsets were compared with published measurements on 103 pairs, whatever face was measured, and the conduction offsets on 40, many of them derived from measured gaps. They were 0.91 and 0.93 eV off (root mean square). Half of the valence offsets were within 0.38 eV, but 19 missed by over 1 eV, and the worst by 3.9 eV. Sorted afterwards, those with a face that is said to be made neutral by a partly filled plane, or with a warning of a field, did no better than predicting no change, and those with a gap of over 6 eV were about 1.2 eV off. The work and the dipole are unchecked. About a fifth of the library was added after this comparison: most of its magnets, ordered alloys and semimetals, every crystal of over 24 atoms, and those with Pr, Nd or a noble gas.", "properties": {"valence offset": {"bar": "missed, with a mean error in a change of 0.92 eV, against a bar of 0.35 and 1.76 for predicting no change", "least_change_taken_as_resolved": "0.95 eV"}, "conduction offset": {"bar": "missed, with a mean error in a change of 0.70 eV, against a bar of 0.35 and 1.42 for predicting no change", "least_change_taken_as_resolved": "0.95 eV"}}}, "warnings": ["Spin–orbit coupling may close or invert HgCdTe₂'s gap, which these edges don't allow for, so they may be out by a few tenths of an eV.", "Under this face, HgCdTe₂'s ordered cell has planes with unlike shares of Hg and Cd, where a random alloy's are alike. So its bare levels and the values belong to this ordering and ending, and needn't be the alloy's.", "HgCdTe₂ is a small ordered cell, which stands for a crystal whose mixed atoms are usually disordered. Its gap and band edges may differ from a random one's by a few tenths of an eV.", "Nothing tests how far the two crystals would react in time, or whether this interface could be grown. Other faces, endings or oxygen contents can give very different values."], "substrate": {"formula": "AgCd2GaS4", "space_group": "Pmn2_1", "lattice_lengths_A": [8.135, 6.902, 6.609], "face": "(100)", "cells_in_the_ending": 1, "outer_planes_before_relaxing": "Cd₂S₂, AgGaS₂ at 2.2 Å", "on_the_relaxed_bare_face": "each element's outermost atom lies at a depth of 0.0 Å for S, 0.9 Å for Cd, 2.3 Å for Ag and 2.4 Å for Ga", "hse06_gap_eV": 2.23, "r2scan_rvv10_gap_without_spin_orbit_coupling_eV": 1.56, "spin_orbit_coupling_included": true, "bare_ionisation_energy_eV": 6.57, "bare_electron_affinity_eV": 4.34}, "film": {"formula": "HgCdTe2", "space_group": "P-4m2", "lattice_lengths_A": [4.609, 4.609, 6.555], "face": "(100)", "cells_in_the_ending": 1, "outer_planes_before_relaxing": "CdTe, HgTe at 2.3 Å", "on_the_relaxed_bare_face": "each element's outermost atom lies at a depth of 0.0 Å for Te, 0.8 Å for Cd and 2.4 Å for Hg", "note": "The lattice lengths are the unstrained crystal's, and the bare levels the strained film's.", "hse06_gap_eV": 0.43, "r2scan_rvv10_gap_without_spin_orbit_coupling_eV": 0.29, "spin_orbit_coupling_included": true, "bare_ionisation_energy_eV": 5.1, "bare_electron_affinity_eV": 4.67}, "fit": "3 cells of HgCdTe₂(100) on 2 of AgCd₂GaS₄(100), with [001] along [001], in 91.2 Å² and 156 atoms; the film is strained by +0.8% and −0.2% in the plane and −0.3% along its normal", "values": {"valence_offset_eV": 1.08, "conduction_offset_eV": -0.71, "work_of_separation_J_per_m2": 0.35, "shortest_distance_across_A": 2.63, "interface_dipole_eV": -0.38, "alignment": "straddling (type I), with the lower conduction edge in HgCdTe₂ and the higher valence edge in HgCdTe₂"}, "standard_errors": {}, "definitions": {"valence_offset_eV": "The film's valence edge less the substrate's.", "conduction_offset_eV": "The film's conduction edge less the substrate's.", "work_of_separation_J_per_m2": "The energy to part the interface into two relaxed slabs, with the film still strained.", "shortest_distance_across_A": "The shortest distance between an atom of the substrate and one of the film.", "interface_dipole_eV": "How far joining raises the film's levels against the substrate's, from where a common vacuum level puts them."}, "search": ["the learned potential PET-MAD, with D3's dispersion, relaxed 128 placings of 4 pairs of endings, and has a work of separation of 0.37 J/m² for this one", "AgCd₂GaS₄ ends, before relaxing and in one cell of its face, in Cd₂S₂, AgGaS₂ at 2.2 Å", "HgCdTe₂ ends, before relaxing and in one cell of its face, in CdTe, HgTe at 2.3 Å", "HgCdTe₂'s indices are on its ordered cell's axes, and its (100) is the (110) face of its parent zincblende"], "other_endings": ["in the same DFT with AgCd₂GaS₄ ending in AgGaS₂, Cd₂S₂ at 2.0 Å, which ranks 0.06 J/m² behind: valence offset +1.03 eV, conduction offset −0.76 eV, dipole −0.46 eV and work of separation 0.29 J/m², with a bare ionisation energy of 6.60 eV for AgCd₂GaS₄ and Cd–S nearest across (its joined cell's furthest atom, of Cd, moved 1.15 Å)", "in the same DFT with HgCdTe₂ ending in HgTe, CdTe at 2.3 Å, which ranks 0.10 J/m² behind: valence offset +1.01 eV, conduction offset −0.78 eV, dipole −0.33 eV and work of separation 0.26 J/m², with a bare ionisation energy of 5.23 eV for HgCdTe₂ and Hg–S nearest across (its joined cell's furthest atom, of Hg, moved 1.29 Å; less sure, for a rearranged joined cell)"], "bonding": "shortest distance across 2.63 Å (Cd–S, the film's atom first); contacts within 1.17 times their covalent radii and 0.7 Å of both atoms' shortest: Cd–S 2.2 per nm² at 2.63–2.69 Å, Te–Cd 2.2 per nm² at 2.88–2.89 Å", "structure": {"cell_A": [[6.609, 0.0, 0.0], [0.0, 13.805, 0.0], [0.0, 0.0, 60.48]], "symbols": "Ag Ga S S S Cd Cd S Ag Ga S S S Cd Cd S Ag Ga S S S Cd Cd S Ag Ga S S S Cd Cd S Ag Ga S S S Cd Cd S Ag Ga S S S Cd Cd S Ag Ga S S S Cd Cd S Ag Ga S S S Cd Cd S Ag Ga S S S Cd Cd S Ag Ga S S S Cd Cd S Ag Ga S S S Cd Cd S Ag Ga S S S Cd Cd S Hg Te Cd Te Hg Te Cd Te Hg Te Cd Te Hg Te Cd Te Hg Te Cd Te Hg Te Cd Te Hg Te Cd Te Hg Te Cd Te Hg Te Cd Te Hg Te Cd Te Hg Te Cd Te Hg Te Cd Te Hg Te Cd Te Hg Te Cd Te Hg Te Cd Te", "substrate_atoms": 96, "positions_from_the_learned_potential_A": [[3.53, 6.31, 7.94], [0.28, 0.88, 7.95], [5.91, 5.94, 7.32], [2.26, 1.44, 7.23], [5.86, 2.23, 9.41], [0.03, 4.65, 9.36], [3.3, 2.23, 9.38], [2.57, 4.67, 9.61], [0.05, 1.03, 11.57], [3.32, 5.68, 11.5], [2.58, 0.95, 11.48], [5.6, 5.62, 11.48], [2.57, 4.67, 13.39], [3.33, 2.24, 13.51], [0.03, 4.66, 13.55], [5.87, 2.24, 13.67], [3.31, 5.79, 15.57], [0.01, 1.21, 15.57], [5.85, 5.97, 15.57], [2.29, 1.23, 15.57], [5.87, 2.24, 17.46], [0.03, 4.66, 17.58], [3.33, 2.24, 17.62], [2.57, 4.67, 17.74], [0.01, 1.11, 19.63], [3.32, 5.69, 19.63], [2.54, 0.93, 19.63], [5.59, 5.68, 19.63], [2.57, 4.67, 21.53], [3.33, 2.24, 21.65], [0.03, 4.66, 21.69], [5.87, 2.24, 21.81], [3.31, 5.79, 23.7], [0.01, 1.21, 23.7], [5.85, 5.97, 23.7], [2.29, 1.23, 23.7], [5.88, 2.16, 25.67], [0.02, 4.59, 25.63], [3.33, 2.2, 25.8], [2.55, 4.61, 25.73], [6.6, 1.01, 27.93], [3.29, 5.51, 27.7], [2.55, 0.77, 27.72], [5.58, 5.62, 27.7], [2.54, 4.15, 29.3], [3.44, 1.81, 29.87], [0.08, 3.9, 29.04], [5.9, 1.94, 30.27], [3.53, 13.21, 7.94], [0.28, 7.78, 7.95], [5.91, 12.84, 7.32], [2.26, 8.34, 7.23], [5.86, 9.13, 9.41], [0.03, 11.56, 9.36], [3.3, 9.13, 9.38], [2.57, 11.57, 9.61], [0.05, 7.93, 11.57], [3.32, 12.59, 11.5], [2.58, 7.85, 11.48], [5.6, 12.52, 11.48], [2.57, 11.57, 13.39], [3.33, 9.15, 13.51], [0.03, 11.56, 13.55], [5.87, 9.14, 13.67], [3.31, 12.69, 15.57], [0.01, 8.12, 15.57], [5.85, 12.88, 15.57], [2.29, 8.13, 15.57], [5.87, 9.14, 17.46], [0.03, 11.56, 17.58], [3.33, 9.15, 17.62], [2.57, 11.57, 17.74], [0.01, 8.01, 19.63], [3.32, 12.59, 19.63], [2.54, 7.83, 19.63], [5.59, 12.58, 19.63], [2.57, 11.57, 21.53], [3.33, 9.15, 21.65], [0.03, 11.56, 21.69], [5.87, 9.14, 21.81], [3.31, 12.69, 23.7], [0.01, 8.12, 23.7], [5.85, 12.88, 23.7], [2.29, 8.13, 23.7], [5.85, 9.09, 25.64], [0.0, 11.53, 25.68], [3.3, 8.95, 25.88], [2.55, 11.39, 25.74], [0.01, 7.99, 27.83], [3.24, 12.42, 27.63], [2.57, 7.69, 27.96], [5.55, 12.44, 27.81], [2.45, 11.48, 29.52], [3.34, 9.12, 30.02], [0.11, 10.71, 29.21], [5.79, 8.65, 30.19], [4.15, 0.84, 52.46], [5.48, 3.13, 53.25], [0.32, 3.13, 50.83], [1.98, 0.83, 50.73], [3.7, 0.83, 48.46], [5.36, 3.12, 48.45], [0.39, 3.08, 46.16], [2.04, 0.78, 46.16], [3.7, 0.83, 43.86], [5.36, 3.12, 43.86], [0.39, 3.08, 41.56], [2.04, 0.78, 41.56], [3.7, 0.83, 39.27], [5.36, 3.12, 39.27], [0.39, 3.08, 36.97], [2.04, 0.78, 36.97], [3.8, 0.93, 34.73], [5.3, 3.27, 34.69], [0.37, 3.03, 32.46], [2.26, 0.9, 32.33], [4.15, 5.44, 52.46], [5.48, 7.74, 53.25], [0.32, 7.73, 50.83], [1.98, 5.43, 50.73], [3.7, 5.43, 48.46], [5.36, 7.72, 48.45], [0.39, 7.69, 46.16], [2.04, 5.39, 46.16], [3.7, 5.43, 43.86], [5.36, 7.72, 43.86], [0.39, 7.69, 41.56], [2.04, 5.39, 41.56], [3.7, 5.43, 39.27], [5.36, 7.72, 39.27], [0.39, 7.69, 36.97], [2.04, 5.39, 36.97], [3.34, 5.47, 34.49], [5.26, 7.6, 34.74], [0.18, 7.74, 32.42], [1.82, 5.48, 32.21], [4.15, 10.04, 52.46], [5.48, 12.34, 53.25], [0.32, 12.33, 50.83], [1.98, 10.03, 50.73], [3.7, 10.03, 48.46], [5.36, 12.32, 48.45], [0.39, 12.29, 46.16], [2.04, 9.99, 46.16], [3.7, 10.03, 43.86], [5.36, 12.32, 43.86], [0.39, 12.29, 41.56], [2.04, 9.99, 41.56], [3.7, 10.03, 39.27], [5.36, 12.32, 39.27], [0.39, 12.29, 36.97], [2.04, 9.99, 36.97], [3.94, 10.04, 34.86], [5.47, 12.37, 34.58], [1.06, 12.24, 32.73], [2.18, 9.72, 32.6]], "relaxed_positions_A": [[3.53, 6.31, 7.94], [0.28, 0.88, 7.95], [5.91, 5.94, 7.32], [2.26, 1.44, 7.23], [5.86, 2.23, 9.41], [0.03, 4.65, 9.36], [3.3, 2.23, 9.38], [2.57, 4.67, 9.61], [0.05, 1.03, 11.57], [3.32, 5.68, 11.5], [2.58, 0.95, 11.48], [5.6, 5.62, 11.48], [2.57, 4.67, 13.39], [3.33, 2.24, 13.51], [0.03, 4.66, 13.55], [5.87, 2.24, 13.67], [3.31, 5.79, 15.57], [0.01, 1.21, 15.57], [5.85, 5.97, 15.57], [2.29, 1.23, 15.57], [5.87, 2.24, 17.46], [0.03, 4.66, 17.58], [3.33, 2.24, 17.62], [2.57, 4.67, 17.74], [0.01, 1.11, 19.63], [3.32, 5.69, 19.63], [2.54, 0.93, 19.63], [5.59, 5.68, 19.63], [2.57, 4.67, 21.53], [3.33, 2.24, 21.65], [0.03, 4.66, 21.69], [5.87, 2.24, 21.81], [3.31, 5.79, 23.7], [0.01, 1.21, 23.7], [5.85, 5.97, 23.7], [2.29, 1.23, 23.7], [5.88, 2.16, 25.66], [0.02, 4.6, 25.64], [3.33, 2.2, 25.8], [2.55, 4.62, 25.73], [6.6, 1.0, 27.92], [3.29, 5.51, 27.69], [2.55, 0.77, 27.73], [5.58, 5.62, 27.71], [2.53, 4.11, 29.24], [3.45, 1.8, 29.88], [0.08, 3.88, 29.04], [5.91, 1.92, 30.27], [3.53, 13.21, 7.94], [0.28, 7.78, 7.95], [5.91, 12.84, 7.32], [2.26, 8.34, 7.23], [5.86, 9.13, 9.41], [0.03, 11.56, 9.36], [3.3, 9.13, 9.38], [2.57, 11.57, 9.61], [0.05, 7.93, 11.57], [3.32, 12.59, 11.5], [2.58, 7.85, 11.48], [5.6, 12.52, 11.48], [2.57, 11.57, 13.39], [3.33, 9.15, 13.51], [0.03, 11.56, 13.55], [5.87, 9.14, 13.67], [3.31, 12.69, 15.57], [0.01, 8.12, 15.57], [5.85, 12.88, 15.57], [2.29, 8.13, 15.57], [5.87, 9.14, 17.46], [0.03, 11.56, 17.58], [3.33, 9.15, 17.62], [2.57, 11.57, 17.74], [0.01, 8.01, 19.63], [3.32, 12.59, 19.63], [2.54, 7.83, 19.63], [5.59, 12.58, 19.63], [2.57, 11.57, 21.53], [3.33, 9.15, 21.65], [0.03, 11.56, 21.69], [5.87, 9.14, 21.81], [3.31, 12.69, 23.7], [0.01, 8.12, 23.7], [5.85, 12.88, 23.7], [2.29, 8.13, 23.7], [5.85, 9.08, 25.64], [0.01, 11.53, 25.68], [3.29, 8.95, 25.89], [2.55, 11.39, 25.74], [0.0, 7.98, 27.84], [3.25, 12.41, 27.64], [2.56, 7.69, 27.96], [5.55, 12.43, 27.81], [2.45, 11.47, 29.51], [3.34, 9.11, 30.04], [0.1, 10.71, 29.22], [5.79, 8.66, 30.19], [4.15, 0.85, 52.46], [5.48, 3.15, 53.25], [0.32, 3.14, 50.82], [1.98, 0.84, 50.73], [3.7, 0.84, 48.46], [5.36, 3.14, 48.45], [0.39, 3.1, 46.16], [2.04, 0.8, 46.16], [3.7, 0.84, 43.86], [5.36, 3.14, 43.86], [0.39, 3.1, 41.56], [2.04, 0.8, 41.56], [3.7, 0.84, 39.27], [5.36, 3.14, 39.26], [0.39, 3.1, 36.97], [2.04, 0.8, 36.97], [3.81, 0.94, 34.74], [5.3, 3.28, 34.69], [0.38, 3.04, 32.47], [2.26, 0.89, 32.34], [4.15, 5.46, 52.46], [5.48, 7.75, 53.25], [0.32, 7.75, 50.82], [1.98, 5.45, 50.73], [3.7, 5.44, 48.46], [5.36, 7.74, 48.45], [0.39, 7.7, 46.16], [2.04, 5.4, 46.16], [3.7, 5.44, 43.86], [5.36, 7.74, 43.86], [0.39, 7.7, 41.56], [2.04, 5.4, 41.56], [3.7, 5.44, 39.27], [5.36, 7.74, 39.26], [0.39, 7.7, 36.97], [2.04, 5.4, 36.97], [3.3, 5.48, 34.48], [5.26, 7.59, 34.75], [0.18, 7.7, 32.43], [1.85, 5.47, 32.18], [4.15, 10.06, 52.46], [5.48, 12.35, 53.25], [0.32, 12.35, 50.82], [1.98, 10.05, 50.73], [3.7, 10.04, 48.46], [5.36, 12.34, 48.45], [0.39, 12.3, 46.16], [2.04, 10.0, 46.16], [3.7, 10.04, 43.86], [5.36, 12.34, 43.86], [0.39, 12.3, 41.56], [2.04, 10.0, 41.56], [3.7, 10.04, 39.27], [5.36, 12.34, 39.26], [0.39, 12.3, 36.97], [2.04, 10.0, 36.97], [3.96, 10.04, 34.88], [5.48, 12.38, 34.56], [1.07, 12.22, 32.73], [2.18, 9.7, 32.62]], "largest_force_eV_per_A": 0.021}, "run_times": ["structure search with the learned potential PET-MAD and D3 (156 atoms): 367 s on 16 vCPUs (Intel Xeon).", "r²SCAN+rVV10 potentials and edges of a bulk crystal in our DFT code, 2 runs (4 to 16 atoms): 4 to 10 s each on 16 vCPUs (AMD EPYC).", "HSE06 band edges of a bulk crystal in our DFT code, 2 runs (4 to 16 atoms): 8 to 14 s each on 16 vCPUs (AMD EPYC).", "r²SCAN+rVV10 relaxation of a slab in our DFT code, 7 runs (60 to 156 atoms): 66 to 645 s each on 16 vCPUs (AMD EPYC, Intel Xeon).", "r²SCAN+rVV10 single point of a slab in our DFT code, 7 runs (60 to 156 atoms): 45 to 426 s each on 16 vCPUs (AMD EPYC, Intel Xeon)."]}